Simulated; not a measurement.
{"material": "P4/nmm BiOF(001) on P6₃/m Si₃N₄(10-10)", "family": "junctions of semiconductors and insulators", "design": {"substrate": "Si3N4", "film": "BiOF", "fit": 1}, "method": "One abrupt interface between two stoichiometric slabs in vacuum, at 0 K, with the film strained to the substrate. Indices are on the axes of each space group's standard setting. Each crystal was relaxed beforehand in r²SCAN+rVV10 in VASP. The learned potential PET-MAD ranked its faces and endings, and with D3 chose the arrangement, and but for magnetic metals and some other magnets set the film's thinning and inner displacements and each slab's far face, which DFT holds as they are. r²SCAN+rVV10 in our DFT code (PAW, 480 eV, dipole correction) relaxed up to 6 Å on each side of the interface, and the same atoms of each slab alone, for up to three pairs of endings. The values are those of the pair with the highest work of separation less the cost of its two cuts, which is the potential's less what the bare slabs gain in DFT. Band edges are those of the unstrained bulk crystals in HSE06, plus any spin–orbit shift, lined up by the atoms' potentials in each slab's middle, and followed to the interface along any field there. The spin–orbit shifts of BiOF are HSE06's own, on that build. They're how far the whole zone's edges move, against the mean potential, when the coupling is turned on.", "check_against_measurements": {"summary": "The valence offsets were compared with published measurements on 103 pairs, whatever face was measured, and the conduction offsets on 40, many of them derived from measured gaps. They were 0.91 and 0.93 eV off (root mean square). Half of the valence offsets were within 0.38 eV, but 19 missed by over 1 eV, and the worst by 3.9 eV. Sorted afterwards, those with a face that is said to be made neutral by a partly filled plane, or with a warning of a field, did no better than predicting no change, and those with a gap of over 6 eV were about 1.2 eV off. The work and the dipole are unchecked. About a fifth of the library was added after this comparison: most of its magnets, ordered alloys and semimetals, every crystal of over 24 atoms, and those with Pr, Nd or a noble gas.", "properties": {"valence offset": {"bar": "missed, with a mean error in a change of 0.92 eV, against a bar of 0.35 and 1.76 for predicting no change", "least_change_taken_as_resolved": "0.95 eV"}, "conduction offset": {"bar": "missed, with a mean error in a change of 0.70 eV, against a bar of 0.35 and 1.42 for predicting no change", "least_change_taken_as_resolved": "0.95 eV"}}}, "warnings": ["Nothing tests how far the two crystals would react in time, or whether this interface could be grown. Other faces, endings or oxygen contents can give very different values."], "caution": "Some of these results are doubtful; see the notes after them.", "substrate": {"formula": "Si3N4", "space_group": "P6_3/m", "lattice_lengths_A": [7.597, 7.597, 2.903], "face": "(10-10)", "cells_in_the_ending": 1, "outer_planes_before_relaxing": "Si, N₃ at 0.6 Å, Si at 1.1 Å, Si at 1.5 Å", "on_the_relaxed_bare_face": "each element's outermost atom lies at a depth of 0.0 Å for N and 0.4 Å for Si", "hse06_gap_eV": 5.78, "r2scan_rvv10_gap_without_spin_orbit_coupling_eV": 4.97, "spin_orbit_coupling_included": false, "bare_ionisation_energy_eV": 7.92, "bare_electron_affinity_eV": 2.14}, "film": {"formula": "BiOF", "space_group": "P4/nmm", "lattice_lengths_A": [3.729, 3.729, 6.179], "face": "(001)", "cells_in_the_ending": 1, "outer_planes_before_relaxing": "F, Bi at 0.8 Å, O₂ at 2.1 Å", "on_the_relaxed_bare_face": "each element's outermost atom lies at a depth of 0.0 Å for F, 0.8 Å for Bi and 2.1 Å for O", "note": "The lattice lengths are the unstrained crystal's, and the bare levels the strained film's.", "hse06_gap_eV": 4.09, "r2scan_rvv10_gap_without_spin_orbit_coupling_eV": 3.78, "spin_orbit_coupling_included": true, "bare_ionisation_energy_eV": 7.53, "bare_electron_affinity_eV": 3.44}, "fit": "6 cells of BiOF(001) on 4 of Si₃N₄(10-10), with [100] along [1-210], in 88.2 Å² and 276 atoms; the film is strained by +3.8% and +1.9% in the plane and −2.9% along its normal", "values": {"valence_offset_eV": -1.32, "conduction_offset_eV": -3.02, "work_of_separation_J_per_m2": 1.59, "shortest_distance_across_A": 1.65, "interface_dipole_eV": -1.72, "alignment": "staggered (type II), with the lower conduction edge in BiOF and the higher valence edge in Si₃N₄"}, "standard_errors": {}, "definitions": {"valence_offset_eV": "The film's valence edge less the substrate's.", "conduction_offset_eV": "The film's conduction edge less the substrate's.", "work_of_separation_J_per_m2": "The energy to part the interface into two relaxed slabs, with the film still strained.", "shortest_distance_across_A": "The shortest distance between an atom of the substrate and one of the film.", "interface_dipole_eV": "How far joining raises the film's levels against the substrate's, from where a common vacuum level puts them."}, "search": ["the learned potential PET-MAD, with D3's dispersion, relaxed 32 placings, and has a work of separation of 1.63 J/m² for this one", "Si₃N₄ ends, before relaxing and in one cell of its face, in Si, N₃ at 0.6 Å, Si at 1.1 Å, Si at 1.5 Å", "BiOF ends, before relaxing and in one cell of its face, in F, Bi at 0.8 Å, O₂ at 2.1 Å"], "other_endings": [], "bonding": "shortest distance across 1.65 Å (F–Si, the film's atom first); contacts within 1.17 times their covalent radii and 0.7 Å of both atoms' shortest: F–Si 3.4 per nm² at 1.65–1.68 Å, Bi–N 2.3 per nm² at 2.20–2.21 Å", "structure": {"cell_A": [[0.0, 7.597, 0.0], [-11.611, 0.0, 0.0], [0.0, 0.0, 50.4]], "symbols": "Si N N N Si Si N N Si Si N N N Si Si N N N Si Si N N Si Si N N N Si Si N N N Si Si N N Si Si N N N Si Si N N N Si Si N N Si Si N N N Si Si N N N Si Si N N Si Si N N N Si Si N N N Si Si N N Si Si N N N Si Si N N N Si Si N N Si Si N N N Si Si N N N Si Si N N Si Si N N N Si Si N N N Si Si N N Si Si N N N Si Si N N N Si Si N N Si Si N N N Si Si N N N Si Si N N Si Si N N N Si Si N N N Si Si N N Si Si N N N Si F Bi O O Bi F F Bi O O Bi F F Bi O O Bi F F Bi O O Bi F F Bi O O Bi F F Bi O O Bi F F Bi O O Bi F F Bi O O Bi F F Bi O O Bi F F Bi O O Bi F F Bi O O Bi F F Bi O O Bi F F Bi O O Bi F F Bi O O Bi F F Bi O O Bi F F Bi O O Bi F F Bi O O Bi F F Bi O O Bi F", "substrate_atoms": 168, "positions_from_the_learned_potential_A": [[-7.98, 7.37, 7.11], [-6.53, 3.79, 6.93], [-6.53, 6.57, 7.05], [-7.98, 1.39, 7.23], [-6.53, 2.33, 7.63], [-6.53, 5.01, 8.0], [-7.98, 5.27, 8.96], [-6.53, 2.35, 9.39], [-7.98, 2.41, 10.33], [-7.98, 5.4, 10.69], [-6.53, 6.23, 11.14], [-7.98, 1.01, 11.35], [-7.98, 3.8, 11.36], [-6.53, 0.22, 11.84], [-7.98, 3.58, 13.08], [-6.53, 7.6, 13.56], [-6.53, 2.78, 13.58], [-7.98, 5.17, 13.78], [-6.53, 6.0, 14.23], [-6.53, 1.38, 14.6], [-7.98, 1.41, 15.55], [-6.53, 6.19, 15.95], [-7.98, 6.22, 16.9], [-7.98, 1.59, 17.27], [-6.53, 2.43, 17.72], [-7.98, 4.82, 17.92], [-7.98, 0.0, 17.94], [-6.53, 4.01, 18.42], [-7.98, 7.38, 19.66], [-6.53, 3.81, 20.15], [-6.53, 6.58, 20.16], [-7.97, 1.38, 20.32], [-6.53, 2.21, 20.81], [-6.53, 5.19, 21.21], [-7.98, 5.25, 22.16], [-6.53, 2.32, 22.52], [-7.97, 2.44, 23.5], [-7.96, 5.2, 23.94], [-6.53, 6.11, 24.4], [-8.0, 0.91, 24.4], [-8.03, 3.69, 24.57], [-6.53, 0.14, 24.82], [-5.08, 7.37, 7.11], [-3.63, 3.79, 6.93], [-3.63, 6.57, 7.05], [-5.08, 1.39, 7.23], [-3.63, 2.33, 7.63], [-3.63, 5.01, 8.0], [-5.08, 5.27, 8.96], [-3.63, 2.35, 9.39], [-5.08, 2.41, 10.33], [-5.08, 5.4, 10.69], [-3.63, 6.23, 11.14], [-5.08, 1.01, 11.35], [-5.08, 3.8, 11.36], [-3.63, 0.22, 11.84], [-5.08, 3.58, 13.08], [-3.63, 7.6, 13.56], [-3.63, 2.78, 13.58], [-5.08, 5.17, 13.78], [-3.63, 6.0, 14.23], [-3.63, 1.38, 14.6], [-5.08, 1.41, 15.55], [-3.63, 6.19, 15.95], [-5.08, 6.22, 16.9], [-5.08, 1.59, 17.27], [-3.63, 2.43, 17.72], [-5.08, 4.82, 17.92], [-5.08, 0.0, 17.94], [-3.63, 4.01, 18.42], [-5.08, 7.38, 19.66], [-3.63, 3.81, 20.14], [-3.62, 6.58, 20.17], [-5.08, 1.38, 20.32], [-3.65, 2.21, 20.77], [-3.65, 5.18, 21.2], [-5.08, 5.25, 22.16], [-3.65, 2.36, 22.48], [-5.09, 2.45, 23.51], [-5.1, 5.2, 23.94], [-3.63, 6.09, 24.4], [-5.06, 0.91, 24.4], [-5.04, 3.69, 24.58], [-3.62, 0.13, 24.79], [-2.18, 7.37, 7.11], [-0.72, 3.79, 6.93], [-0.73, 6.57, 7.05], [-2.18, 1.39, 7.23], [-0.73, 2.33, 7.63], [-0.73, 5.01, 8.0], [-2.18, 5.27, 8.96], [-0.73, 2.35, 9.39], [-2.18, 2.41, 10.33], [-2.18, 5.4, 10.69], [-0.73, 6.23, 11.14], [-2.18, 1.01, 11.35], [-2.18, 3.8, 11.36], [-0.73, 0.22, 11.84], [-2.18, 3.58, 13.08], [-0.73, 7.6, 13.56], [-0.73, 2.78, 13.58], [-2.18, 5.17, 13.78], [-0.73, 6.0, 14.23], [-0.73, 1.38, 14.6], [-2.18, 1.41, 15.55], [-0.73, 6.19, 15.95], [-2.18, 6.22, 16.9], [-2.18, 1.59, 17.27], [-0.73, 2.43, 17.72], [-2.18, 4.82, 17.92], [-2.18, 0.0, 17.94], [-0.73, 4.01, 18.42], [-2.18, 7.38, 19.66], [-0.72, 3.81, 20.13], [-0.73, 6.59, 20.21], [-2.19, 1.38, 20.31], [-0.73, 2.2, 20.73], [-0.72, 5.17, 21.2], [-2.19, 5.19, 22.16], [-0.72, 2.32, 22.45], [-2.2, 2.43, 23.36], [-2.23, 5.2, 23.91], [-0.72, 6.05, 24.35], [-2.16, 0.89, 24.25], [-2.11, 3.64, 24.52], [-0.72, 0.09, 24.21], [-10.89, 7.37, 7.11], [-9.43, 3.79, 6.93], [-9.44, 6.57, 7.05], [-10.89, 1.39, 7.23], [-9.43, 2.33, 7.63], [-9.43, 5.01, 8.0], [-10.88, 5.27, 8.96], [-9.43, 2.35, 9.39], [-10.88, 2.41, 10.33], [-10.89, 5.4, 10.69], [-9.44, 6.23, 11.14], [-10.89, 1.01, 11.35], [-10.89, 3.8, 11.36], [-9.43, 0.22, 11.84], [-10.89, 3.58, 13.08], [-9.43, 7.6, 13.56], [-9.43, 2.78, 13.58], [-10.89, 5.17, 13.78], [-9.43, 6.0, 14.23], [-9.43, 1.38, 14.6], [-10.89, 1.41, 15.55], [-9.43, 6.19, 15.95], [-10.89, 6.22, 16.9], [-10.89, 1.59, 17.27], [-9.43, 2.43, 17.72], [-10.89, 4.82, 17.92], [-10.89, 0.0, 17.94], [-9.43, 4.01, 18.42], [-10.89, 7.38, 19.66], [-9.43, 3.81, 20.14], [-9.44, 6.58, 20.17], [-10.88, 1.39, 20.31], [-9.41, 2.21, 20.77], [-9.41, 5.18, 21.2], [-10.87, 5.2, 22.16], [-9.41, 2.36, 22.48], [-10.86, 2.43, 23.36], [-10.83, 5.2, 23.91], [-9.43, 6.09, 24.41], [-10.9, 0.89, 24.25], [-10.95, 3.64, 24.51], [-9.44, 0.13, 24.8], [-0.36, 6.22, 43.47], [-10.65, 4.28, 42.62], [-0.79, 4.3, 41.36], [-10.46, 6.2, 41.31], [-0.91, 6.2, 40.08], [-10.15, 4.29, 39.18], [-0.74, 6.19, 37.41], [-10.41, 4.3, 36.55], [-0.73, 4.3, 35.31], [-10.41, 6.2, 35.29], [-0.73, 6.2, 34.04], [-10.42, 4.3, 33.19], [-0.85, 5.8, 31.51], [-10.56, 4.26, 30.43], [-0.73, 4.51, 29.2], [-10.33, 6.31, 29.22], [-0.73, 6.38, 28.15], [-10.92, 4.76, 26.93], [-8.1, 6.22, 43.47], [-6.78, 4.28, 42.62], [-8.53, 4.3, 41.36], [-6.59, 6.2, 41.31], [-8.65, 6.2, 40.08], [-6.28, 4.29, 39.18], [-8.48, 6.19, 37.41], [-6.54, 4.3, 36.55], [-8.47, 4.3, 35.31], [-6.54, 6.2, 35.29], [-8.47, 6.2, 34.04], [-6.55, 4.3, 33.19], [-8.23, 6.55, 31.38], [-6.4, 4.31, 30.66], [-8.54, 4.33, 29.29], [-6.54, 6.24, 29.25], [-8.35, 6.07, 28.03], [-6.67, 4.48, 27.34], [-4.23, 6.22, 43.47], [-2.91, 4.28, 42.62], [-4.66, 4.3, 41.36], [-2.72, 6.2, 41.31], [-4.78, 6.2, 40.08], [-2.41, 4.29, 39.18], [-4.61, 6.19, 37.41], [-2.67, 4.3, 36.55], [-4.6, 4.3, 35.31], [-2.67, 6.2, 35.29], [-4.6, 6.2, 34.04], [-2.68, 4.3, 33.19], [-4.91, 5.98, 31.4], [-2.48, 4.29, 30.51], [-4.62, 4.32, 29.26], [-2.76, 6.3, 29.2], [-4.7, 6.12, 28.04], [-2.14, 4.77, 26.92], [-0.36, 2.42, 43.47], [-10.65, 0.49, 42.62], [-0.79, 0.5, 41.36], [-10.46, 2.4, 41.31], [-0.91, 2.4, 40.08], [-10.15, 0.49, 39.18], [-0.74, 2.39, 37.41], [-10.41, 0.5, 36.55], [-0.73, 0.5, 35.31], [-10.41, 2.4, 35.29], [-0.73, 2.4, 34.04], [-10.42, 0.5, 33.19], [-0.81, 2.76, 31.31], [-10.32, 0.6, 30.46], [-0.75, 0.4, 29.62], [-10.29, 2.4, 29.21], [-0.72, 3.26, 26.2], [-9.67, 0.3, 26.42], [-8.1, 2.42, 43.47], [-6.78, 0.49, 42.62], [-8.53, 0.5, 41.36], [-6.59, 2.4, 41.31], [-8.65, 2.4, 40.08], [-6.28, 0.49, 39.18], [-8.48, 2.39, 37.41], [-6.54, 0.5, 36.55], [-8.47, 0.5, 35.31], [-6.54, 2.4, 35.29], [-8.47, 2.4, 34.04], [-6.55, 0.5, 33.19], [-8.2, 2.19, 31.38], [-6.65, 0.53, 30.58], [-8.38, 0.54, 29.12], [-6.53, 2.43, 29.18], [-8.41, 2.53, 28.04], [-6.53, 0.21, 26.49], [-4.23, 2.42, 43.47], [-2.91, 0.49, 42.62], [-4.66, 0.5, 41.36], [-2.72, 2.4, 41.31], [-4.78, 2.4, 40.08], [-2.41, 0.49, 39.18], [-4.61, 2.39, 37.41], [-2.67, 0.5, 36.55], [-4.6, 0.5, 35.31], [-2.67, 2.4, 35.29], [-4.6, 2.4, 34.04], [-2.68, 0.5, 33.19], [-4.92, 2.63, 31.4], [-2.73, 0.61, 30.42], [-4.66, 0.52, 29.07], [-2.8, 2.41, 29.2], [-4.65, 2.48, 28.03], [-3.38, 0.29, 26.41]], "relaxed_positions_A": [[-7.98, 7.37, 7.11], [-6.53, 3.79, 6.93], [-6.53, 6.57, 7.05], [-7.98, 1.39, 7.23], [-6.53, 2.33, 7.63], [-6.53, 5.01, 8.0], [-7.98, 5.27, 8.96], [-6.53, 2.35, 9.39], [-7.98, 2.41, 10.33], [-7.98, 5.4, 10.69], [-6.53, 6.23, 11.14], [-7.98, 1.01, 11.35], [-7.98, 3.8, 11.36], [-6.53, 0.22, 11.84], [-7.98, 3.58, 13.08], [-6.53, 7.6, 13.56], [-6.53, 2.78, 13.58], [-7.98, 5.17, 13.78], [-6.53, 6.0, 14.23], [-6.53, 1.38, 14.6], [-7.98, 1.41, 15.55], [-6.53, 6.19, 15.95], [-7.98, 6.22, 16.9], [-7.98, 1.59, 17.27], [-6.53, 2.43, 17.72], [-7.98, 4.82, 17.92], [-7.98, 0.0, 17.94], [-6.53, 4.01, 18.42], [-7.98, 7.38, 19.66], [-6.53, 3.81, 20.15], [-6.53, 6.58, 20.16], [-7.98, 1.38, 20.33], [-6.53, 2.21, 20.82], [-6.53, 5.19, 21.21], [-7.98, 5.24, 22.17], [-6.53, 2.33, 22.53], [-7.97, 2.45, 23.52], [-7.97, 5.2, 23.96], [-6.53, 6.11, 24.42], [-8.0, 0.91, 24.43], [-8.06, 3.7, 24.58], [-6.53, 0.14, 24.83], [-5.08, 7.37, 7.11], [-3.63, 3.79, 6.93], [-3.63, 6.57, 7.05], [-5.08, 1.39, 7.23], [-3.63, 2.33, 7.63], [-3.63, 5.01, 8.0], [-5.08, 5.27, 8.96], [-3.63, 2.35, 9.39], [-5.08, 2.41, 10.33], [-5.08, 5.4, 10.69], [-3.63, 6.23, 11.14], [-5.08, 1.01, 11.35], [-5.08, 3.8, 11.36], [-3.63, 0.22, 11.84], [-5.08, 3.58, 13.08], [-3.63, 7.6, 13.56], [-3.63, 2.78, 13.58], [-5.08, 5.17, 13.78], [-3.63, 6.0, 14.23], [-3.63, 1.38, 14.6], [-5.08, 1.41, 15.55], [-3.63, 6.19, 15.95], [-5.08, 6.22, 16.9], [-5.08, 1.59, 17.27], [-3.63, 2.43, 17.72], [-5.08, 4.82, 17.92], [-5.08, 0.0, 17.94], [-3.63, 4.01, 18.42], [-5.08, 7.38, 19.66], [-3.62, 3.81, 20.14], [-3.62, 6.58, 20.18], [-5.09, 1.38, 20.33], [-3.64, 2.21, 20.77], [-3.65, 5.18, 21.21], [-5.08, 5.24, 22.17], [-3.65, 2.36, 22.49], [-5.09, 2.46, 23.52], [-5.1, 5.2, 23.95], [-3.62, 6.1, 24.42], [-5.06, 0.91, 24.42], [-5.01, 3.7, 24.58], [-3.62, 0.14, 24.8], [-2.18, 7.37, 7.11], [-0.72, 3.79, 6.93], [-0.73, 6.57, 7.05], [-2.18, 1.39, 7.23], [-0.73, 2.33, 7.63], [-0.73, 5.01, 8.0], [-2.18, 5.27, 8.96], [-0.73, 2.35, 9.39], [-2.18, 2.41, 10.33], [-2.18, 5.4, 10.69], [-0.73, 6.23, 11.14], [-2.18, 1.01, 11.35], [-2.18, 3.8, 11.36], [-0.73, 0.22, 11.84], [-2.18, 3.58, 13.08], [-0.73, 7.6, 13.56], [-0.73, 2.78, 13.58], [-2.18, 5.17, 13.78], [-0.73, 6.0, 14.23], [-0.73, 1.38, 14.6], [-2.18, 1.41, 15.55], [-0.73, 6.19, 15.95], [-2.18, 6.22, 16.9], [-2.18, 1.59, 17.27], [-0.73, 2.43, 17.72], [-2.18, 4.82, 17.92], [-2.18, 0.0, 17.94], [-0.73, 4.01, 18.42], [-2.18, 7.38, 19.66], [-0.73, 3.81, 20.14], [-0.73, 6.59, 20.2], [-2.19, 1.38, 20.31], [-0.73, 2.2, 20.74], [-0.73, 5.17, 21.21], [-2.19, 5.2, 22.17], [-0.73, 2.3, 22.46], [-2.2, 2.43, 23.37], [-2.23, 5.21, 23.92], [-0.73, 6.06, 24.37], [-2.17, 0.91, 24.28], [-2.11, 3.65, 24.53], [-0.73, 0.1, 24.22], [-10.89, 7.37, 7.11], [-9.43, 3.79, 6.93], [-9.44, 6.57, 7.05], [-10.89, 1.39, 7.23], [-9.43, 2.33, 7.63], [-9.43, 5.01, 8.0], [-10.88, 5.27, 8.96], [-9.43, 2.35, 9.39], [-10.88, 2.41, 10.33], [-10.89, 5.4, 10.69], [-9.44, 6.23, 11.14], [-10.89, 1.01, 11.35], [-10.89, 3.8, 11.36], [-9.43, 0.22, 11.84], [-10.89, 3.58, 13.08], [-9.43, 7.6, 13.56], [-9.43, 2.78, 13.58], [-10.89, 5.17, 13.78], [-9.43, 6.0, 14.23], [-9.43, 1.38, 14.6], [-10.89, 1.41, 15.55], [-9.43, 6.19, 15.95], [-10.89, 6.22, 16.9], [-10.89, 1.59, 17.27], [-9.43, 2.43, 17.72], [-10.89, 4.82, 17.92], [-10.89, 0.0, 17.94], [-9.43, 4.01, 18.42], [-10.89, 7.38, 19.66], [-9.44, 3.81, 20.14], [-9.44, 6.58, 20.18], [-10.88, 1.38, 20.31], [-9.42, 2.21, 20.77], [-9.41, 5.18, 21.21], [-10.87, 5.2, 22.17], [-9.42, 2.36, 22.49], [-10.86, 2.43, 23.37], [-10.83, 5.21, 23.92], [-9.44, 6.1, 24.42], [-10.9, 0.91, 24.28], [-10.96, 3.65, 24.53], [-9.45, 0.14, 24.81], [-0.35, 6.23, 43.44], [-10.64, 4.29, 42.58], [-0.78, 4.3, 41.33], [-10.45, 6.2, 41.28], [-0.9, 6.21, 40.04], [-10.15, 4.3, 39.14], [-0.73, 6.2, 37.37], [-10.4, 4.31, 36.52], [-0.73, 4.31, 35.27], [-10.4, 6.21, 35.25], [-0.72, 6.21, 34.01], [-10.41, 4.31, 33.15], [-0.84, 5.86, 31.48], [-10.56, 4.29, 30.39], [-0.73, 4.55, 29.17], [-10.33, 6.34, 29.19], [-0.72, 6.41, 28.11], [-10.93, 4.8, 26.93], [-8.09, 6.23, 43.44], [-6.77, 4.29, 42.58], [-8.52, 4.3, 41.33], [-6.58, 6.2, 41.28], [-8.64, 6.21, 40.04], [-6.28, 4.3, 39.14], [-8.48, 6.2, 37.37], [-6.53, 4.31, 36.52], [-8.47, 4.31, 35.27], [-6.53, 6.21, 35.25], [-8.47, 6.21, 34.01], [-6.54, 4.31, 33.15], [-8.22, 6.49, 31.35], [-6.41, 4.32, 30.63], [-8.54, 4.35, 29.25], [-6.53, 6.26, 29.23], [-8.35, 6.1, 28.01], [-6.65, 4.49, 27.32], [-4.22, 6.23, 43.44], [-2.9, 4.29, 42.58], [-4.65, 4.3, 41.33], [-2.71, 6.2, 41.28], [-4.77, 6.21, 40.04], [-2.41, 4.3, 39.14], [-4.61, 6.2, 37.37], [-2.66, 4.31, 36.52], [-4.6, 4.31, 35.27], [-2.66, 6.21, 35.25], [-4.6, 6.21, 34.01], [-2.67, 4.31, 33.15], [-4.91, 6.03, 31.38], [-2.49, 4.32, 30.46], [-4.6, 4.35, 29.23], [-2.76, 6.33, 29.18], [-4.69, 6.15, 28.02], [-2.12, 4.81, 26.91], [-0.35, 2.43, 43.44], [-10.64, 0.49, 42.58], [-0.78, 0.51, 41.33], [-10.45, 2.41, 41.28], [-0.9, 2.41, 40.04], [-10.15, 0.5, 39.14], [-0.73, 2.4, 37.37], [-10.4, 0.51, 36.52], [-0.73, 0.51, 35.27], [-10.4, 2.41, 35.25], [-0.72, 2.41, 34.01], [-10.41, 0.51, 33.15], [-0.8, 2.77, 31.3], [-10.33, 0.63, 30.42], [-0.74, 0.43, 29.6], [-10.28, 2.43, 29.18], [-0.73, 3.26, 26.21], [-9.68, 0.3, 26.44], [-8.09, 2.43, 43.44], [-6.77, 0.49, 42.58], [-8.52, 0.51, 41.33], [-6.58, 2.41, 41.28], [-8.64, 2.41, 40.04], [-6.28, 0.5, 39.14], [-8.48, 2.4, 37.37], [-6.53, 0.51, 36.52], [-8.47, 0.51, 35.27], [-6.53, 2.41, 35.25], [-8.47, 2.41, 34.01], [-6.54, 0.51, 33.15], [-8.18, 2.29, 31.36], [-6.63, 0.55, 30.54], [-8.37, 0.56, 29.09], [-6.53, 2.45, 29.15], [-8.41, 2.55, 28.0], [-6.53, 0.21, 26.5], [-4.22, 2.43, 43.44], [-2.9, 0.49, 42.58], [-4.65, 0.51, 41.33], [-2.71, 2.41, 41.28], [-4.77, 2.41, 40.04], [-2.41, 0.5, 39.14], [-4.61, 2.4, 37.37], [-2.66, 0.51, 36.52], [-4.6, 0.51, 35.27], [-2.66, 2.41, 35.25], [-4.6, 2.41, 34.01], [-2.67, 0.51, 33.15], [-4.92, 2.64, 31.38], [-2.72, 0.64, 30.4], [-4.68, 0.54, 29.06], [-2.8, 2.45, 29.17], [-4.65, 2.51, 28.0], [-3.38, 0.3, 26.43]], "largest_force_eV_per_A": 0.062}, "notes_on_the_results": {"warnings": ["Alone, the slab of Si₃N₄ has states deep in its gap, as a face that isn't fully reconstructed does. Its bare levels, the dipole and the work may therefore be far from a real surface's, and so may the line-up where the crystals hardly bond.", "The joined cell has rearranged, moving an atom of Bi in BiOF by 2.0 Å, and another search could end elsewhere.", "The crystals have begun to react or mix, and the values include that. These atoms have lost at least half of their shortest bonds to their own crystal, and are bonded to the other: 1 Bi of BiOF (from O to N).", "The comparison with measurements had no search of the whole zone, and took every spin–orbit shift from r²SCAN, so it doesn't test how the edges of BiOF are found here."]}, "run_times": ["structure search with the learned potential PET-MAD and D3 (276 atoms): 1,040 s on 16 vCPUs (AMD EPYC).", "r²SCAN+rVV10 potentials and edges of a bulk crystal in our DFT code, 2 runs (6 to 14 atoms): 4 to 7 s each on 16 vCPUs (AMD EPYC).", "HSE06 band edges of a bulk crystal in our DFT code, 2 runs (6 to 14 atoms): 6 to 12 s each on 16 vCPUs (AMD EPYC).", "r²SCAN+rVV10 relaxation of a slab in our DFT code, 3 runs (108 to 276 atoms): 80 to 651 s each on 16 vCPUs (AMD EPYC, Intel Xeon).", "r²SCAN+rVV10 single point of a slab in our DFT code, 3 runs (108 to 276 atoms): 83 to 575 s each on 16 vCPUs (AMD EPYC, Intel Xeon).", "HSE06 band edges of Si₃N₄, at listed points and over the zone, in our DFT code (14 atoms): 13 s on 16 vCPUs (Intel Xeon).", "HSE06 band edges of BiOF, at listed points and over the zone, in our DFT code (6 atoms): 12 s on 16 vCPUs (AMD EPYC).", "HSE06 band edges of BiOF over the zone, without and with spin–orbit coupling, each started from r²SCAN, in our DFT code (6 atoms): 38 s on 16 vCPUs (Intel Xeon)."]}